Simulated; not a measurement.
{"material": "Pm-3m SrTiO₃(100) on C2/m As₂Te₃(100)", "family": "junctions of semiconductors and insulators", "design": {"substrate": "As2Te3", "film": "SrTiO3", "fit": 1}, "method": "One abrupt interface between two stoichiometric slabs in vacuum, at 0 K, with the film strained to the substrate. Indices are on the axes of each space group's standard setting. Each crystal was relaxed beforehand in r²SCAN+rVV10 in VASP. The learned potential PET-MAD ranked its faces and endings, and with D3 chose the arrangement, and but for magnetic metals and some other magnets set the film's thinning and inner displacements and each slab's far face, which DFT holds as they are. r²SCAN+rVV10 in our DFT code (PAW, 480 eV, dipole correction) relaxed up to 6 Å on each side of the interface, and the same atoms of each slab alone, for up to three pairs of endings. The values are those of the pair with the highest work of separation less the cost of its two cuts, which is the potential's less what the bare slabs gain in DFT. Band edges are those of the unstrained bulk crystals in HSE06, plus any spin–orbit shift from r²SCAN in VASP, lined up by the atoms' potentials in each slab's middle, and followed to the interface along any field there.", "check_against_measurements": {"summary": "The valence offsets were compared with published measurements on 103 pairs, whatever face was measured, and the conduction offsets on 40, many of them derived from measured gaps. They were 0.91 and 0.93 eV off (root mean square). Half of the valence offsets were within 0.38 eV, but 19 missed by over 1 eV, and the worst by 3.9 eV. Sorted afterwards, those with a face that is said to be made neutral by a partly filled plane, or with a warning of a field, did no better than predicting no change, and those with a gap of over 6 eV were about 1.2 eV off. The work and the dipole are unchecked. About a fifth of the library was added after this comparison: most of its magnets, ordered alloys and semimetals, every crystal of over 24 atoms, and those with Pr, Nd or a noble gas.", "properties": {"valence offset": {"bar": "missed, with a mean error in a change of 0.92 eV, against a bar of 0.35 and 1.76 for predicting no change", "least_change_taken_as_resolved": "0.95 eV"}, "conduction offset": {"bar": "missed, with a mean error in a change of 0.70 eV, against a bar of 0.35 and 1.42 for predicting no change", "least_change_taken_as_resolved": "0.95 eV"}}}, "known_limit": "Our DFT code often warns that a k-mesh, which is shifted off Γ, lacks the crystal's symmetry. For 107 bulk crystals with that warning, the HSE06 gaps were within 0.1 eV of VASP's. Its effect on the slabs is untested.", "warnings": ["Spin–orbit coupling may close or invert As₂Te₃'s gap, which these edges don't allow for, so they may be out by a few tenths of an eV.", "Nothing tests how far the two crystals would react in time, or whether this interface could be grown. Other faces, endings or oxygen contents can give very different values."], "substrate": {"formula": "As2Te3", "space_group": "C2/m", "lattice_lengths_A": [14.653, 4.022, 10.022], "face": "(100)", "cells_in_the_ending": 1, "outer_planes_before_relaxing": "Te, AsTe at 1.3 Å, AsTe at 2.6 Å", "on_the_relaxed_bare_face": "each element's outermost atom lies at a depth of 0.0 Å for Te and 1.2 Å for As", "hse06_gap_eV": 0.67, "r2scan_rvv10_gap_without_spin_orbit_coupling_eV": 0.57, "spin_orbit_coupling_included": true, "bare_ionisation_energy_eV": 4.88, "bare_electron_affinity_eV": 4.22}, "film": {"formula": "SrTiO3", "space_group": "Pm-3m", "lattice_lengths_A": [3.902, 3.902, 3.902], "face": "(100)", "cells_in_the_ending": 1, "outer_planes_before_relaxing": "TiO₂, SrO at 2.0 Å", "on_the_relaxed_bare_face": "each element's outermost atom lies at a depth of 0.0 Å for O, 0.1 Å for Ti and 1.8 Å for Sr", "note": "The lattice lengths are the unstrained crystal's, and the bare levels the strained film's.", "hse06_gap_eV": 3.34, "r2scan_rvv10_gap_without_spin_orbit_coupling_eV": 2.27, "spin_orbit_coupling_included": true, "bare_ionisation_energy_eV": 7.08, "bare_electron_affinity_eV": 3.74}, "fit": "5 cells of SrTiO₃(100) on 2 of As₂Te₃(100), with [010] along [010], in 80.6 Å² and 205 atoms; the film is strained by +3.1% and +2.7% in the plane and −1.4% along its normal", "values": {"valence_offset_eV": -1.73, "conduction_offset_eV": 0.94, "work_of_separation_J_per_m2": 0.29, "shortest_distance_across_A": 2.91, "interface_dipole_eV": 0.47, "alignment": "straddling (type I), with the lower conduction edge in As₂Te₃ and the higher valence edge in As₂Te₃"}, "standard_errors": {}, "definitions": {"valence_offset_eV": "The film's valence edge less the substrate's.", "conduction_offset_eV": "The film's conduction edge less the substrate's.", "work_of_separation_J_per_m2": "The energy to part the interface into two relaxed slabs, with the film still strained.", "shortest_distance_across_A": "The shortest distance between an atom of the substrate and one of the film.", "interface_dipole_eV": "How far joining raises the film's levels against the substrate's, from where a common vacuum level puts them."}, "search": ["the learned potential PET-MAD, with D3's dispersion, relaxed 32 placings of 2 pairs of endings, and has a work of separation of 0.31 J/m² for this one", "As₂Te₃ ends, before relaxing and in one cell of its face, in Te, AsTe at 1.3 Å, AsTe at 2.6 Å", "SrTiO₃ ends, before relaxing and in one cell of its face, in TiO₂, SrO at 2.0 Å"], "other_endings": ["in the same DFT with SrTiO₃ ending in SrO, TiO₂ at 2.0 Å, which ranks 0.02 J/m² behind: valence offset −0.47 eV, conduction offset +2.20 eV, dipole −0.70 eV and work of separation 0.26 J/m², with a bare ionisation energy of 4.65 eV for SrTiO₃ and O–Te nearest across (its joined cell's furthest atom, of Sr, moved 0.38 Å; less sure, for a field in a slab)"], "bonding": "shortest distance across 2.91 Å (O–Te, the film's atom first); contacts within 1.17 times their covalent radii and 0.7 Å of both atoms' shortest: Ti–Te 2.5 per nm² at 2.94–3.01 Å", "structure": {"cell_A": [[4.022, 0.0, 0.0], [0.0, 20.045, 0.0], [0.0, 0.0, 61.44]], "symbols": "Te As Te As Te Te As Te As Te Te As Te As Te Te As Te As Te Te As Te As Te Te As Te As Te Te As Te As Te Te As Te As Te Te As Te As Te Te As Te As Te Te As Te As Te Te As Te As Te Te As Te As Te Te As Te As Te Te As Te As Te Te As Te As Te Sr O Ti O O Sr O Ti O O Sr O Ti O O Sr O Ti O O Sr O Ti O O Sr O Ti O O Sr O Ti O O Sr O Ti O O Sr O Ti O O Sr O Ti O O Sr O Ti O O Sr O Ti O O Sr O Ti O O Sr O Ti O O Sr O Ti O O Sr O Ti O O Sr O Ti O O Sr O Ti O O Sr O Ti O O Sr O Ti O O Sr O Ti O O Sr O Ti O O Sr O Ti O O Sr O Ti O O Sr O Ti O O", "substrate_atoms": 80, "positions_from_the_learned_potential_A": [[2.01, 5.13, 6.64], [4.02, 6.5, 7.84], [4.01, 1.83, 8.05], [2.0, 3.48, 9.18], [2.0, 8.78, 9.49], [4.02, 5.36, 10.2], [4.01, 0.61, 10.51], [2.0, 2.27, 11.63], [2.01, 7.55, 11.81], [0.0, 8.96, 13.02], [4.02, 4.61, 14.01], [2.01, 6.02, 15.21], [2.01, 1.3, 15.39], [4.02, 2.95, 16.5], [4.02, 8.18, 16.77], [2.01, 4.8, 17.56], [2.01, 0.01, 17.83], [4.02, 1.66, 18.94], [4.02, 6.96, 19.11], [2.01, 8.37, 20.32], [2.01, 4.02, 21.31], [0.0, 5.43, 22.52], [4.02, 0.71, 22.69], [2.01, 2.36, 23.8], [2.01, 7.59, 24.07], [4.02, 4.21, 24.86], [0.0, 9.44, 25.13], [2.01, 1.07, 26.24], [2.01, 6.37, 26.41], [0.0, 7.78, 27.62], [4.02, 3.43, 28.61], [2.01, 4.8, 29.83], [2.01, 0.1, 30.07], [0.0, 1.77, 31.23], [4.02, 7.03, 31.36], [2.02, 3.62, 32.21], [2.01, 8.98, 32.34], [4.02, 0.5, 33.64], [4.01, 5.92, 33.75], [1.99, 7.42, 34.74], [2.01, 15.15, 6.64], [4.02, 16.53, 7.84], [4.01, 11.85, 8.05], [2.0, 13.51, 9.18], [2.0, 18.8, 9.49], [4.02, 15.39, 10.2], [4.01, 10.63, 10.51], [2.0, 12.29, 11.63], [2.01, 17.58, 11.81], [0.0, 18.98, 13.02], [4.02, 14.64, 14.01], [2.01, 16.04, 15.21], [2.01, 11.32, 15.39], [4.02, 12.97, 16.5], [4.02, 18.2, 16.77], [2.01, 14.82, 17.56], [2.01, 10.03, 17.83], [4.02, 11.68, 18.94], [4.02, 16.98, 19.11], [2.01, 18.39, 20.32], [2.01, 14.05, 21.31], [0.0, 15.45, 22.52], [4.02, 10.73, 22.69], [2.01, 12.38, 23.8], [2.01, 17.61, 24.07], [4.02, 14.23, 24.86], [0.0, 19.46, 25.13], [2.01, 11.09, 26.24], [2.01, 16.39, 26.41], [0.0, 17.8, 27.62], [4.02, 13.45, 28.61], [2.01, 14.85, 29.8], [2.01, 10.21, 29.89], [4.02, 11.8, 31.09], [0.0, 17.02, 31.38], [2.02, 13.61, 32.13], [2.0, 18.9, 32.43], [0.0, 10.56, 33.56], [0.02, 15.71, 33.67], [2.03, 17.01, 34.93], [0.13, 17.91, 54.56], [1.95, 15.8, 54.8], [2.12, 15.91, 52.94], [4.01, 15.85, 52.89], [2.04, 17.83, 52.89], [0.05, 17.86, 50.9], [1.98, 15.82, 50.96], [2.01, 15.84, 49.06], [0.0, 15.84, 49.06], [2.01, 17.84, 49.06], [0.0, 17.84, 47.13], [2.01, 15.84, 47.13], [2.01, 15.84, 45.21], [0.0, 15.84, 45.21], [2.01, 17.84, 45.21], [0.0, 17.84, 43.29], [2.01, 15.84, 43.29], [1.91, 15.72, 41.36], [0.06, 15.84, 41.37], [2.03, 17.89, 41.33], [3.96, 17.73, 39.33], [2.07, 15.81, 39.44], [1.88, 15.65, 37.59], [0.07, 15.83, 37.57], [2.03, 17.98, 37.72], [0.13, 13.9, 54.56], [1.95, 11.79, 54.8], [2.12, 11.9, 52.94], [4.01, 11.84, 52.89], [2.04, 13.82, 52.89], [0.05, 13.86, 50.9], [1.98, 11.81, 50.96], [2.01, 11.83, 49.06], [0.0, 11.83, 49.06], [2.01, 13.83, 49.06], [0.0, 13.83, 47.13], [2.01, 11.83, 47.13], [2.01, 11.83, 45.21], [0.0, 11.83, 45.21], [2.01, 13.83, 45.21], [0.0, 13.83, 43.29], [2.01, 11.83, 43.29], [1.91, 11.73, 41.39], [0.04, 11.84, 41.36], [2.03, 13.86, 41.38], [3.97, 13.73, 39.33], [2.01, 11.85, 39.43], [2.12, 11.67, 37.61], [3.95, 11.82, 37.53], [1.99, 13.86, 37.51], [0.13, 9.89, 54.56], [1.95, 7.78, 54.8], [2.12, 7.89, 52.94], [4.01, 7.83, 52.89], [2.04, 9.81, 52.89], [0.05, 9.85, 50.9], [1.98, 7.8, 50.96], [2.01, 7.82, 49.06], [0.0, 7.82, 49.06], [2.01, 9.82, 49.06], [0.0, 9.82, 47.13], [2.01, 7.82, 47.13], [2.01, 7.82, 45.21], [0.0, 7.82, 45.21], [2.01, 9.82, 45.21], [0.0, 9.82, 43.29], [2.01, 7.82, 43.29], [2.12, 7.72, 41.38], [3.98, 7.83, 41.38], [2.01, 9.87, 41.39], [0.06, 9.74, 39.35], [1.97, 7.92, 39.48], [2.16, 7.68, 37.66], [3.97, 7.81, 37.62], [1.99, 9.86, 37.54], [0.13, 5.88, 54.56], [1.95, 3.78, 54.8], [2.12, 3.88, 52.94], [4.01, 3.83, 52.89], [2.04, 5.8, 52.89], [0.05, 5.84, 50.9], [1.98, 3.79, 50.96], [2.01, 3.81, 49.06], [0.0, 3.81, 49.06], [2.01, 5.81, 49.06], [0.0, 5.81, 47.13], [2.01, 3.81, 47.13], [2.01, 3.81, 45.21], [0.0, 3.81, 45.21], [2.01, 5.81, 45.21], [0.0, 5.81, 43.29], [2.01, 3.81, 43.29], [2.12, 3.7, 41.4], [4.0, 3.83, 41.37], [2.01, 5.85, 41.34], [0.06, 5.71, 39.37], [2.02, 3.76, 39.45], [1.91, 3.69, 37.63], [0.09, 3.84, 37.53], [2.04, 5.85, 37.68], [0.13, 1.87, 54.56], [1.95, 19.81, 54.8], [2.12, 19.92, 52.94], [4.01, 19.86, 52.89], [2.04, 1.79, 52.89], [0.05, 1.83, 50.9], [1.98, 19.83, 50.96], [2.01, 19.84, 49.06], [0.0, 19.84, 49.06], [2.01, 1.8, 49.06], [0.0, 1.8, 47.13], [2.01, 19.84, 47.13], [2.01, 19.84, 45.21], [0.0, 19.84, 45.21], [2.01, 1.8, 45.21], [0.0, 1.8, 43.29], [2.01, 19.84, 43.29], [1.91, 19.75, 41.39], [0.05, 19.86, 41.38], [2.03, 1.85, 41.43], [3.98, 1.75, 39.34], [2.04, 20.04, 39.47], [1.9, 19.79, 37.67], [0.08, 19.9, 37.56], [2.06, 1.89, 37.48]], "relaxed_positions_A": [[2.01, 5.13, 6.64], [4.02, 6.5, 7.84], [4.01, 1.83, 8.05], [2.0, 3.48, 9.18], [2.0, 8.78, 9.49], [4.02, 5.36, 10.2], [4.01, 0.61, 10.51], [2.0, 2.27, 11.63], [2.01, 7.55, 11.81], [0.0, 8.96, 13.02], [4.02, 4.61, 14.01], [2.01, 6.02, 15.21], [2.01, 1.3, 15.39], [4.02, 2.95, 16.5], [4.02, 8.18, 16.77], [2.01, 4.8, 17.56], [2.01, 0.01, 17.83], [4.02, 1.66, 18.94], [4.02, 6.96, 19.11], [2.01, 8.37, 20.32], [2.01, 4.02, 21.31], [0.0, 5.43, 22.52], [4.02, 0.71, 22.69], [2.01, 2.36, 23.8], [2.01, 7.59, 24.07], [4.02, 4.21, 24.86], [0.0, 9.44, 25.13], [2.01, 1.07, 26.24], [2.01, 6.37, 26.41], [0.0, 7.78, 27.62], [4.02, 3.43, 28.61], [2.01, 4.82, 29.84], [2.01, 0.11, 30.06], [-0.0, 1.79, 31.18], [4.0, 7.04, 31.35], [2.01, 3.62, 32.19], [2.0, 8.98, 32.27], [4.02, 0.5, 33.6], [3.98, 5.98, 33.75], [1.97, 7.51, 34.74], [2.01, 15.15, 6.64], [4.02, 16.53, 7.84], [4.01, 11.85, 8.05], [2.0, 13.51, 9.18], [2.0, 18.8, 9.49], [4.02, 15.39, 10.2], [4.01, 10.63, 10.51], [2.0, 12.29, 11.63], [2.01, 17.58, 11.81], [0.0, 18.98, 13.02], [4.02, 14.64, 14.01], [2.01, 16.04, 15.21], [2.01, 11.32, 15.39], [4.02, 12.97, 16.5], [4.02, 18.2, 16.77], [2.01, 14.82, 17.56], [2.01, 10.03, 17.83], [4.02, 11.68, 18.94], [4.02, 16.98, 19.11], [2.01, 18.39, 20.32], [2.01, 14.05, 21.31], [0.0, 15.45, 22.52], [4.02, 10.73, 22.69], [2.01, 12.38, 23.8], [2.01, 17.61, 24.07], [4.02, 14.23, 24.86], [0.0, 19.46, 25.13], [2.01, 11.09, 26.24], [2.01, 16.39, 26.41], [0.0, 17.8, 27.62], [4.02, 13.45, 28.61], [2.01, 14.86, 29.82], [2.01, 10.21, 29.84], [4.02, 11.82, 31.03], [0.01, 17.03, 31.37], [2.01, 13.57, 32.12], [2.01, 18.9, 32.43], [-0.01, 10.54, 33.5], [0.02, 15.74, 33.66], [2.03, 17.04, 34.94], [0.13, 17.9, 54.58], [1.95, 15.79, 54.82], [2.12, 15.9, 52.96], [4.01, 15.84, 52.91], [2.05, 17.81, 52.91], [0.05, 17.85, 50.92], [1.99, 15.8, 50.98], [2.02, 15.82, 49.08], [0.01, 15.82, 49.08], [2.02, 17.83, 49.08], [0.01, 17.83, 47.15], [2.02, 15.82, 47.15], [2.02, 15.82, 45.23], [0.01, 15.82, 45.23], [2.02, 17.83, 45.23], [0.01, 17.83, 43.3], [2.02, 15.82, 43.3], [1.91, 15.72, 41.38], [0.06, 15.83, 41.38], [2.03, 17.87, 41.35], [3.96, 17.74, 39.33], [2.07, 15.82, 39.45], [1.89, 15.65, 37.6], [0.07, 15.83, 37.56], [2.04, 17.98, 37.7], [0.13, 13.89, 54.58], [1.95, 11.78, 54.82], [2.12, 11.89, 52.96], [4.01, 11.83, 52.91], [2.05, 13.81, 52.91], [0.05, 13.84, 50.92], [1.99, 11.79, 50.98], [2.02, 11.81, 49.08], [0.01, 11.81, 49.08], [2.02, 13.82, 49.08], [0.01, 13.82, 47.15], [2.02, 11.81, 47.15], [2.02, 11.81, 45.23], [0.01, 11.81, 45.23], [2.02, 13.82, 45.23], [0.01, 13.82, 43.3], [2.02, 11.81, 43.3], [1.91, 11.71, 41.4], [0.04, 11.83, 41.38], [2.03, 13.85, 41.39], [3.97, 13.72, 39.35], [2.01, 11.84, 39.45], [2.12, 11.67, 37.63], [3.95, 11.82, 37.56], [2.0, 13.85, 37.54], [0.13, 9.88, 54.58], [1.95, 7.77, 54.82], [2.12, 7.88, 52.96], [4.01, 7.82, 52.91], [2.05, 9.8, 52.91], [0.05, 9.83, 50.92], [1.99, 7.79, 50.98], [2.02, 7.8, 49.08], [0.01, 7.8, 49.08], [2.02, 9.81, 49.08], [0.01, 9.81, 47.15], [2.02, 7.8, 47.15], [2.02, 7.8, 45.23], [0.01, 7.8, 45.23], [2.02, 9.81, 45.23], [0.01, 9.81, 43.3], [2.02, 7.8, 43.3], [2.12, 7.71, 41.4], [3.98, 7.81, 41.4], [2.01, 9.86, 41.4], [0.06, 9.73, 39.35], [1.96, 7.89, 39.49], [2.16, 7.66, 37.67], [3.97, 7.79, 37.61], [1.99, 9.86, 37.55], [0.13, 5.87, 54.58], [1.95, 3.76, 54.82], [2.12, 3.87, 52.96], [4.01, 3.81, 52.91], [2.05, 5.79, 52.91], [0.05, 5.83, 50.92], [1.99, 3.78, 50.98], [2.02, 3.8, 49.08], [0.01, 3.8, 49.08], [2.02, 5.8, 49.08], [0.01, 5.8, 47.15], [2.02, 3.8, 47.15], [2.02, 3.8, 45.23], [0.01, 3.8, 45.23], [2.02, 5.8, 45.23], [0.01, 5.8, 43.3], [2.02, 3.8, 43.3], [2.12, 3.69, 41.41], [4.0, 3.81, 41.39], [2.01, 5.84, 41.37], [0.07, 5.7, 39.38], [2.02, 3.76, 39.46], [1.92, 3.69, 37.64], [0.09, 3.83, 37.55], [2.05, 5.83, 37.67], [0.13, 1.86, 54.58], [1.95, 19.8, 54.82], [2.12, 19.91, 52.96], [4.01, 19.85, 52.91], [2.05, 1.78, 52.91], [0.05, 1.82, 50.92], [1.99, 19.81, 50.98], [2.02, 19.83, 49.08], [0.01, 19.83, 49.08], [2.02, 1.79, 49.08], [0.01, 1.79, 47.15], [2.02, 19.83, 47.15], [2.02, 19.83, 45.23], [0.01, 19.83, 45.23], [2.02, 1.79, 45.23], [0.01, 1.79, 43.3], [2.02, 19.83, 43.3], [1.91, 19.74, 41.4], [0.05, 19.85, 41.39], [2.03, 1.84, 41.44], [3.99, 1.74, 39.36], [2.05, 20.01, 39.48], [1.91, 19.8, 37.68], [0.08, 19.9, 37.58], [2.07, 1.87, 37.51]], "largest_force_eV_per_A": 0.051}, "run_times": ["structure search with the learned potential PET-MAD and D3 (205 atoms): 726 s on 16 vCPUs (AMD EPYC).", "r²SCAN+rVV10 potentials and edges of a bulk crystal in our DFT code, 2 runs (5 to 10 atoms): 4 to 6 s each on 16 vCPUs (AMD EPYC).", "HSE06 band edges of a bulk crystal in our DFT code, 2 runs (5 to 10 atoms): 5 to 19 s each on 16 vCPUs (AMD EPYC, Intel Xeon).", "r²SCAN+rVV10 relaxation of a slab in our DFT code, 5 runs (80 to 205 atoms): 145 to 2,967 s each on 16 vCPUs (AMD EPYC).", "r²SCAN+rVV10 single point of a slab in our DFT code, 5 runs (80 to 205 atoms): 101 to 1,422 s each on 16 vCPUs (AMD EPYC)."]}